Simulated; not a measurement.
{"subject": "Segregation of Pd to the Σ19 (331)[1-10] symmetric tilt boundary of Cu (fcc)", "series": ["Guests at the Σ19 (331)[1-10] symmetric tilt boundary of Cu (fcc), in which the guest changes", "Pd at the grain boundaries of Cu (fcc), in which the boundary changes", "Pd at the Σ19 (331)[1-10] symmetric tilt boundary of fcc metals, in which the host changes"], "method": "Plane-wave PAW r²SCAN, at a cutoff of 450 eV, with no spin–orbit coupling, zero-point energy or entropy. The periodic cell has 224 sites and one guest for every 1.11 nm² of the boundary, 10.1 Å from its images. Its size is fixed, and its second boundary, whose atoms are held, is 11.7 Å away. The learned potential PET-MAD proposed forms at the boundary from 24 starts. r²SCAN relaxed 7 of those forms, mostly the likeliest to be lowest. The perfect crystal, in a cell of 108 sites, was searched likewise. The starts had the guest both on sites and in holes, and an atom that it replaces goes to the perfect crystal. A guest beside a vacancy wasn't tried, and a large one may lie lower there. Relaxations ran to 0.015 eV/Å, looser than the program's default, on 4 k-points with a Gaussian smearing of 0.25 eV. Each energy is a single point on 24 k-points, at a smearing of 0.15 eV, with a search for lower electronic states, extrapolated to no smearing. In those the program solves a few k-points and interpolates to the rest, which isn't its default, and the search's trials take a coarser mesh. The other cells' meshes are about as dense. The other methods are such single points on r²SCAN's lowest structures, scaled to their own volume of Cu: PBEsol (360 eV, lengths × 0.9964) and RPBE (360 eV, lengths × 1.0269). Neighbours are an element's atoms up to 1.25 times as far as its nearest. A segregation energy is a form's energy less that of the guest's lowest form in the perfect crystal, so a negative one means that the boundary binds it. Whether the guest would dissolve or precipitate isn't tested.", "known_errors": "In our tests on 14 cases in metals, twice the area moved the lowest segregation energy by 0.04 eV on average (6% of the mean size, and at most 0.20 eV), and the change in the work of separation by 0.05 eV on average (5% of the mean size, and at most 0.39 eV). Harder searches on other potentials found a form over 0.05 eV lower, in the bulk or at the boundary, in none of 40 random cases, and on the faces in 1 of 40.", "lab_check": "This sort missed its lab check, of segregation energies in metals. Differences between guests' enthalpies in one metal were off by 0.43 eV, or 139% of their measured size. The median of three of our higher-energy boundaries stood for a polycrystal. Ours is the lowest site's energy at 0 K, while a measurement is made hot, and averages over many sites.", "clean_boundary": {"method": "r²SCAN", "crystal": "fcc", "sigma": 19, "disorientation_deg": 26.53, "energy_J_m2": 0.893, "excess_volume_A": 0.22, "work_of_separation_J_m2": 2.73, "roomiest_hole_radius_A": 2.01, "roomiest_hole_radius_in_the_bulk_A": 1.79, "repeat_in_coincidence_cells": 2, "found_by": "A search of 4,883 trials on interatomic potentials, ranked by the learned PET-MAD, varied the grains' slide, the boundary's number of atoms and its repeat, at the crystal's composition. r²SCAN relaxed the lowest candidates, and this is the lowest of those that ended soundly, or the simplest that ties with it. Another form lies within 3% of its energy."}, "in_the_perfect_crystal": [{"form": "in place of Cu", "r²SCAN": {"site_without_the_guest": {"neighbours": "12 Cu at a mean 2.53 Å", "Voronoi_volume_A3": 11.4}, "guest_to_neighbours_A": {"Cu": [2.57, 2.57, 2.57, 2.57, 2.57, 2.57, 2.57, 2.57, 2.57, 2.57, 2.57, 2.57]}, "guest_Voronoi_volume_A3": 12.0, "largest_move_of_the_host_A": 0.04, "guest_Bader_charge_e": -0.41}}], "at_the_boundary": [{"form": "in place of Cu, 2.3 Å from the plane", "such_places_per_nm2": 7.18, "r²SCAN": {"site_without_the_guest": {"neighbours": "13 Cu at a mean 2.61 Å", "Voronoi_volume_A3": 12.1}, "guest_to_neighbours_A": {"Cu": [2.57, 2.57, 2.61, 2.61, 2.62, 2.62, 2.65, 2.65, 2.66, 2.66, 2.71, 2.73, 2.73]}, "guest_Voronoi_volume_A3": 12.7, "largest_move_of_the_host_A": 0.1, "guest_Bader_charge_e": -0.39, "segregation_energy_eV": -0.19}}, {"form": "in place of Cu, on the plane", "such_places_per_nm2": 7.18, "r²SCAN": {"site_without_the_guest": {"neighbours": "11 Cu at a mean 2.56 Å", "Voronoi_volume_A3": 12.4}, "guest_to_neighbours_A": {"Cu": [2.44, 2.55, 2.55, 2.56, 2.58, 2.58, 2.61, 2.61, 2.77, 2.77, 2.79]}, "guest_Voronoi_volume_A3": 13.4, "largest_move_of_the_host_A": 0.13, "guest_Bader_charge_e": -0.35, "segregation_energy_eV": -0.15}}, {"form": "in place of Cu, 1.7 Å from the plane (the roomiest site)", "such_places_per_nm2": 7.18, "r²SCAN": {"site_without_the_guest": {"neighbours": "10 Cu at a mean 2.51 Å", "Voronoi_volume_A3": 12.4}, "guest_to_neighbours_A": {"Cu": [2.44, 2.52, 2.52, 2.58, 2.58, 2.62, 2.63, 2.64, 2.64, 2.64, 2.99]}, "guest_Voronoi_volume_A3": 13.3, "largest_move_of_the_host_A": 0.16, "guest_Bader_charge_e": -0.36, "segregation_energy_eV": -0.1}}, {"form": "in place of Cu, 3.3 Å from the plane", "such_places_per_nm2": 7.18, "r²SCAN": {"site_without_the_guest": {"neighbours": "12 Cu at a mean 2.54 Å", "Voronoi_volume_A3": 11.6}, "guest_to_neighbours_A": {"Cu": [2.5, 2.54, 2.54, 2.57, 2.57, 2.59, 2.59, 2.6, 2.61, 2.63, 2.65, 2.66]}, "guest_Voronoi_volume_A3": 12.2, "largest_move_of_the_host_A": 0.11, "guest_Bader_charge_e": -0.4, "segregation_energy_eV": -0.04}}, {"form": "in place of Cu, 1.8 Å from the plane", "such_places_per_nm2": 7.18, "r²SCAN": {"site_without_the_guest": {"neighbours": "11 Cu at a mean 2.51 Å", "Voronoi_volume_A3": 11.7}, "guest_to_neighbours_A": {"Cu": [2.5, 2.5, 2.54, 2.54, 2.55, 2.55, 2.56, 2.56, 2.65, 2.65, 2.65]}, "guest_Voronoi_volume_A3": 12.7, "largest_move_of_the_host_A": 0.12, "guest_Bader_charge_e": -0.41, "segregation_energy_eV": 0.03}}, {"form": "in place of Cu, 0.9 Å from the plane", "such_places_per_nm2": 7.18, "r²SCAN": {"site_without_the_guest": {"neighbours": "10 Cu at a mean 2.48 Å", "Voronoi_volume_A3": 11.9}, "guest_to_neighbours_A": {"Cu": [2.47, 2.48, 2.48, 2.49, 2.54, 2.57, 2.57, 2.59, 2.63, 2.63, 3.02]}, "guest_Voronoi_volume_A3": 12.8, "largest_move_of_the_host_A": 0.1, "guest_Bader_charge_e": -0.4, "segregation_energy_eV": 0.04}}, {"form": "in place of Cu, 2.7 Å from the plane (the tightest site)", "such_places_per_nm2": 7.18, "r²SCAN": {"site_without_the_guest": {"neighbours": "12 Cu at a mean 2.51 Å", "Voronoi_volume_A3": 11.1}, "guest_to_neighbours_A": {"Cu": [2.51, 2.51, 2.52, 2.52, 2.54, 2.54, 2.55, 2.56, 2.56, 2.56, 2.56, 2.71]}, "guest_Voronoi_volume_A3": 11.7, "largest_move_of_the_host_A": 0.1, "guest_Bader_charge_e": -0.41, "segregation_energy_eV": 0.13}}], "lowest_form": {"segregation_energy_eV": {"r²SCAN": -0.19, "PBEsol": -0.19, "RPBE": -0.14}, "agreement": "The methods agree on the sign. In r²SCAN, PBEsol and RPBE the boundary binds the guest. They span 0.05 eV, or 26% of the largest."}, "cohesion": {"method": "The cell is parted at the weakest cut that was found for the clean boundary (others may be as weak) by 13 Å of vacuum, with a dipole correction, and relaxed. The change in the work of separation is the guest's energy on the faces less that in its lowest form at the boundary (Rice and Wang's measure), so a positive one strengthens it and a negative one embrittles it. This is ideal brittle parting, with no plasticity, and it matters only as far as the guest gathers there. r²SCAN relaxed 5 of the potential's forms on the faces.", "lab_check": "This sort passed its lab check, of the sign of a guest's effect on cohesion in metals. Most of those measurements are loose, and the size of the change is unchecked.", "with_the_guest_in_its_lowest_form_on_or_just_under_either_face": {"form": "in place of Cu, 0.2 Å beyond the outermost plane of a face", "r²SCAN": {"site_without_the_guest": {"neighbours": "7 Cu at a mean 2.48 Å"}, "guest_to_neighbours_A": {"Cu": [2.55, 2.56, 2.56, 2.57, 2.57, 2.57, 2.57]}, "largest_move_of_the_host_A": 0.06, "guest_Bader_charge_e": -0.35, "change_in_work_function_eV": 0.0, "segregation_energy_eV": -0.13}, "change_in_work_of_separation_eV_per_guest": {"r²SCAN": 0.06, "PBEsol": 0.09, "RPBE": 0.06}, "at_this_coverage": {"r²SCAN": {"J_m2": 0.01, "percent_of_the_clean_work": 0.3}}, "agreement": "The methods agree on the sign. In r²SCAN, PBEsol and RPBE it raises the work of separation of the boundary. They span 0.03 eV, or 33% of the largest.", "on_another_form": "In PBEsol the change is that of another of r²SCAN's forms there, which lies lower in that method."}, "with_the_guest_left_where_that_cut_finds_it": "That cut misses the guest, which stays 1.4 Å under a face."}, "structure": {"about": "The lowest form at the boundary, relaxed in r²SCAN, in Å, from the guest outwards. The boundary is normal to z.", "cell": [[10.113, 0.0, 0.0], [5.057, 11.021, 0.0], [0.0, 0.0, 23.415]], "atoms": "Pd 0.00 0.00 0.00; Cu 2.57 0.01 0.00; Cu -2.57 0.01 0.00; Cu 1.28 2.19 0.58; Cu -1.29 2.19 0.58; Cu 1.28 -1.79 1.42; Cu -1.29 -1.79 1.42; Cu -1.28 1.42 -1.84; Cu 1.28 1.42 -1.84; Cu -1.28 -2.08 -1.05; Cu 1.28 -2.08 -1.05; Cu 0.00 -0.62 -2.63; Cu -1.27 0.56 2.35; Cu 1.28 0.56 2.35; Cu 0.00 -1.30 3.40; Cu 0.00 3.48 -1.19; Cu 0.00 -3.64 0.51; Cu -2.53 -0.61 -2.62; Cu 2.53 -0.61 -2.62; Cu 0.00 4.21 1.20; Cu 3.79 -1.75 1.39; Cu -3.80 -1.75 1.39; Cu 3.80 2.18 0.57; Cu -3.80 2.18 0.57; Cu -3.79 1.40 -1.81; Cu 3.80 1.40 -1.81; Cu -3.79 -2.06 -1.04; Cu 3.80 -2.06 -1.04; Cu -2.53 -1.31 3.41; Cu 2.54 -1.31 3.41; Cu -2.53 3.49 -1.19; Cu 2.53 3.49 -1.19; Cu 2.54 -3.65 0.51; Cu -2.54 -3.65 0.51; Cu 0.00 1.90 4.05; Cu -3.79 0.56 2.34; Cu 3.80 0.56 2.34; Cu 0.00 -4.05 -2.01; Cu -1.26 0.83 -4.27; Cu 1.27 0.83 -4.27; Cu 0.00 2.89 -3.56; Cu -1.26 -2.62 -3.57; Cu 1.27 -2.62 -3.57; Cu 5.06 0.01 0.00; Cu 2.53 4.21 1.19; Cu -2.53 4.21 1.19; Cu -2.53 1.90 4.05; Cu -1.26 3.81 3.22; Cu 2.54 1.90 4.05; Cu 1.27 3.81 3.22; Cu -1.26 0.02 5.02; Cu 1.27 0.02 5.02; Cu -2.53 -4.05 -2.00; Cu 2.53 -4.05 -2.00; Cu -2.53 2.89 -3.56; Cu 2.53 2.89 -3.56; Cu 0.00 -1.18 -5.13; Cu -1.26 -3.33 4.03; Cu 1.27 -3.33 4.03; Cu 1.26 -4.92 2.26; Cu -1.27 -4.92 2.26; Cu -1.26 5.50 -0.44; Cu 1.26 5.50 -0.44; Cu -1.26 -5.51 -0.44; Cu 1.26 -5.51 -0.44; Cu -5.06 -0.61 -2.62; Cu -3.79 0.83 -4.26; Cu 3.79 0.83 -4.26; Cu -3.79 -2.61 -3.56; Cu 3.79 -2.61 -3.56; Cu -2.53 -1.18 -5.13; Cu 2.53 -1.18 -5.13; Cu -1.26 4.95 -2.86; Cu 1.26 4.95 -2.86; Cu 0.00 -2.00 5.78; Cu -5.06 -1.31 3.41; Cu -5.06 -3.64 0.52; Cu 5.06 3.49 -1.19; Cu 3.80 3.81 3.22; Cu -3.79 0.02 5.02; Cu 3.80 0.02 5.02; Cu 0.00 2.30 -5.93; Cu 0.00 -4.62 -4.50; Cu -3.79 -3.33 4.04; Cu -3.80 -4.93 2.26; Cu -2.52 -2.00 5.79; Cu 2.53 -2.01 5.79; Cu 5.06 4.21 1.19; Cu -1.26 3.47 5.63; Cu 1.27 3.47 5.63; Cu 0.00 1.48 6.58; Cu 5.06 1.90 4.05; Cu -5.06 -4.05 -2.00; Cu -1.26 0.28 -6.70; Cu 1.27 0.28 -6.70; Cu 5.06 2.89 -3.56; Cu -2.53 2.30 -5.93; Cu 2.53 2.30 -5.93; Cu 3.79 4.95 -2.86; Cu -2.53 -4.62 -4.50; Cu 2.53 -4.62 -4.50; Cu -1.26 -3.17 -6.08; Cu 1.27 -3.18 -6.08; Cu -1.26 4.39 -5.30; Cu 1.27 4.39 -5.30; Cu 0.00 -5.48 4.61; Cu -2.53 1.48 6.58; Cu 2.53 1.48 6.58; Cu -5.06 -1.18 -5.13; Cu -1.26 -0.54 7.45; Cu 1.27 -0.54 7.45; Cu -2.52 -5.48 4.61; Cu 2.53 -5.48 4.61; Cu 3.80 3.47 5.63; Cu -3.79 0.28 -6.69; Cu 3.79 0.28 -6.69; Cu -1.26 -4.10 6.41; Cu 1.27 -4.10 6.41; Cu 0.00 -1.60 -7.65; Cu -3.79 -3.17 -6.07; Cu 3.79 4.39 -5.30; Cu -5.05 -2.01 5.79; Cu 6.32 3.81 3.22; Cu 5.06 2.30 -5.93; Cu -5.05 -4.62 -4.50; Cu -6.32 -3.34 4.04; Cu -2.53 -1.60 -7.65; Cu 2.53 -1.60 -7.65; Cu -6.32 -4.93 2.26; Cu -3.79 -0.54 7.45; Cu 3.80 -0.54 7.45; Cu 5.06 1.48 6.58; Cu 0.00 1.61 -8.31; Cu -3.79 -4.10 6.42; Cu 6.32 4.95 -2.86; Cu 0.00 -2.60 8.15; Cu -1.26 3.63 -7.68; Cu 1.27 3.63 -7.68; Cu 0.00 4.91 7.21; Cu -1.26 2.91 8.15; Cu 1.27 2.91 8.15; Cu -5.05 -5.48 4.61; Cu 0.00 -5.24 -7.10; Cu -2.53 1.61 -8.31; Cu 2.53 1.61 -8.31; Cu -2.52 -2.60 8.15; Cu 2.53 -2.60 8.15; Cu -2.52 4.91 7.21; Cu 2.53 4.91 7.21; Cu 0.00 0.90 9.09; Cu 6.32 3.47 5.63; Cu -2.53 -5.24 -7.10; Cu 2.53 -5.24 -7.10; Cu -1.26 -3.50 -8.49; Cu 1.27 -3.50 -8.49; Cu 3.80 3.63 -7.68; Cu -5.05 -1.60 -7.65; Cu -6.32 -3.17 -6.07; Cu 6.32 4.39 -5.30; Cu 3.80 2.91 8.15; Cu -1.26 -0.28 -9.37; Cu 1.27 -0.28 -9.37; Cu -2.53 0.90 9.09; Cu 2.53 0.90 9.09; Cu 5.06 1.61 -8.31; Cu -6.32 -4.10 6.42; Cu -3.79 -3.50 -8.49; Cu -5.05 -2.60 8.15; Cu -1.26 -1.11 9.89; Cu 1.27 -1.11 9.89; Cu 5.06 4.91 7.21; Cu -1.26 -4.67 8.86; Cu 1.27 -4.67 8.86; Cu -3.79 -0.28 -9.37; Cu 3.80 -0.28 -9.37; Cu -5.05 -5.24 -7.10; Cu 5.06 0.90 9.09; Cu 6.32 3.63 -7.68; Cu -1.26 2.01 -10.34; Cu 1.27 2.01 -10.34; Cu 0.00 4.34 9.72; Cu -3.79 -1.11 9.89; Cu 3.80 -1.11 9.89; Cu -3.79 -4.67 8.86; Cu 6.32 2.91 8.15; Cu -1.26 5.23 -9.45; Cu 1.27 5.23 -9.45; Cu -2.53 4.34 9.72; Cu 2.53 4.34 9.72; Cu -1.26 2.34 10.66; Cu 1.27 2.34 10.66; Cu 0.00 -3.20 10.52; Cu -6.32 -3.50 -8.49; Cu -3.79 2.01 -10.34; Cu 3.80 2.01 -10.34; Cu 0.00 -3.90 -10.52; Cu -2.53 -3.20 10.52; Cu 2.53 -3.20 10.52; Cu -1.26 -1.88 -11.15; Cu 1.27 -1.88 -11.15; Cu 3.80 5.23 -9.45; Cu -2.53 -3.90 -10.52; Cu 2.53 -3.90 -10.52; Cu -3.79 2.34 10.66; Cu 3.80 2.34 10.66; Cu 0.00 0.27 11.69; Cu 5.06 4.34 9.72; Cu -6.32 -4.67 8.86; Cu 0.00 3.91 -11.18; Cu -3.79 -1.88 -11.15; Cu 3.80 -1.88 -11.15; Cu -2.53 0.27 11.69; Cu 2.53 0.27 11.69; Cu -5.05 -3.20 10.52; Cu -2.53 3.91 -11.18; Cu 2.53 3.91 -11.18; Cu -5.05 -3.90 -10.52; Cu -1.26 -5.23 11.29; Cu 1.27 -5.23 11.29; Cu 6.32 5.23 -9.45; Cu 5.06 0.27 11.69; Cu 5.06 3.91 -11.18; Cu -3.79 -5.23 11.29; Cu -6.32 -5.23 11.29"}, "run_times": ["relaxations with the learned potential PET-MAD, which propose the guest's sites, 3 runs (108 to 224 atoms): 156 to 269 s each on 16 vCPUs (AMD EPYC, Intel Xeon).", "r²SCAN relaxation, 4 runs (108 to 109 atoms): 95 to 581 s each on 8 vCPUs (AMD EPYC, Intel Xeon).", "r²SCAN single point, with a search for lower electronic states, in the DFT code, 2 runs (108 atoms): 354 to 399 s each on 16 vCPUs (AMD EPYC).", "PBEsol stresses of the perfect crystal, for its lattice, in the DFT code (1 atoms): 4 s on 16 vCPUs (AMD EPYC).", "PBEsol single point, with a search for lower electronic states, in the DFT code, 2 runs (108 atoms): 319 to 755 s each on 8 vCPUs (AMD EPYC, AMD EPYC 9755).", "RPBE stresses of the perfect crystal, for its lattice, in the DFT code (1 atoms): 5 s on 16 vCPUs (AMD EPYC).", "RPBE single point, with a search for lower electronic states, in the DFT code, 2 runs (108 atoms): 466 to 731 s each on 8 vCPUs (AMD EPYC, Intel Xeon).", "r²SCAN relaxation, 9 runs (224 atoms): 172 to 748 s each on 16 vCPUs (AMD EPYC, Intel Xeon).", "r²SCAN relaxation, 7 runs (224 atoms): 13 to 49 s each on one H100.", "r²SCAN single point, with a search for lower electronic states, in the DFT code (224 atoms): 1,087 s on 32 vCPUs (AMD EPYC).", "r²SCAN single point, with a search for lower electronic states, in the DFT code, 9 runs (224 atoms): 64 to 146 s each on one H100.", "PBEsol single point, with a search for lower electronic states, in the DFT code, 3 runs (224 atoms): 38 to 60 s each on one H100.", "PBEsol single point, with a search for lower electronic states, in the DFT code, 2 runs (224 atoms): 33 to 48 s each on one H200.", "RPBE single point, with a search for lower electronic states, in the DFT code, 3 runs (224 atoms): 35 to 50 s each on one H100.", "RPBE single point, with a search for lower electronic states, in the DFT code, 2 runs (224 atoms): 34 to 49 s each on one H200.", "r²SCAN single point, with a search for lower electronic states, in the DFT code (224 atoms): 93 s on one H200."]}